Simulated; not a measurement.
{"title": "N dissolved in IrSi, between its sites and at its vacancies", "series": ["Light impurities in IrSi, at Ir vacancies", "Light impurities in IrSi, at Si vacancies", "Light impurities in IrSi, between the sites", "N in silicides, at vacancies", "N in silicides, between the sites"], "method": "Plane-wave PAW DFT in VASP 6.6.1, in a neutral periodic cell of the ideal crystal, of fixed size, with no spin–orbit coupling. The supercells have no spin, though PBEsol tested the guest's main structures for a moment. The learned potentials PET-OMat-S 1.0 and PET-MAD-S 1.6 proposed structures and shaped the optimiser's steps, and give none of the values. r²SCAN relaxed them with quicker settings: a coarse 2×2×2 k-mesh, a smearing of 0.2 eV, a cutoff of 400 eV, and softer PAW datasets, some with fewer semicore shells. Those also gave the guest's force constants, by central differences with the host held still. Its final energies are single points at 500 eV, with the recommended or harder datasets, on a 5×5×5 mesh in the coarse mesh's density (Harris's energy), extrapolated from a smearing of 0.1 eV to none. For those each structure was given any symmetry that it had within 0.1 Å, and stretched to those datasets' lattice, which was relaxed at 800 eV. r²SCAN+rVV10, PBEsol and RPBE gave single points at those structures on the coarse mesh, stretched to each one's own lattice (for r²SCAN+rVV10 only to first order, by the pressure), and take r²SCAN's correction for the mesh and its force constants. Each relaxed its own gases and elements.", "search": "Each potential relaxed the guest from starts all over the crystal and within 2.8 Å of each vacancy, and shook the lowest forms. Forms with a neighbour of another element in the vacancy, and the guest at that neighbour's site, were also sought. r²SCAN screened the unlike low ones by single points, and relaxed the likeliest. A lower form can be missed, and the guest meets no other defect or guest. Twenty random cases were searched again, harder and from another seed but with the same potentials. They gave no lower interstitial, and one trap that was 0.04 eV lower. ", "definitions": "A solution energy is that of putting one guest atom in the crystal, in the lowest form found, and is positive where that costs energy. It's static unless it has the zero-point energies, of the guest and the gas alone. At a vacancy the guest may take the empty site or lie beside it, and the removed atom joins its own pure element (face-centred cubic Ir; diamond-cubic Si), so those energies are lower in a crystal that is poor in that element, and the sites are not for one equilibrium. A binding energy is that gained when an interstitial guest meets a vacancy that is already there. A solubility is the guests per host atom in equilibrium with 1 bar of each named gas, for an ideal gas and guests that don't meet. Above about −2 it only says how far the guest's activity must fall for the solution to be dilute, and any compound that the guest forms with the host would cap it. Values at a temperature count the guest's own harmonic vibrations and its equivalent places, but not the host's vibrations, expansion, melting or changes of phase, which can be worth a decade or two. A relaxation volume is the defect's swelling of the crystal at a fixed shape: the rise in the cell's pressure times its volume, over the bulk modulus for an even scaling of the perfect crystal. A free crystal's can differ much where the crystal is anisotropic or its atoms shift under pressure, and a small one even in sign. The strain energy is roughly what the even swelling would release, and hasn't been taken off.", "known_errors": "We found no sound measurement for this sort of guest and host, so these values are unchecked. In tests, a still finer mesh moved solution and binding energies by up to 0.07 eV (6%) in eight cases, harder datasets at 600 eV by up to 0.04 eV (1%) in six, and a self-consistent density moved five solution energies by up to 0.03 eV (1%). Seventeen metals' vacancies were within 3% of a second program's. The fine mesh's own correction can be 0.6 eV (20 to 60%), so the other methods, which borrow it, aren't wholly independent. The cell's size wasn't tested. Relaxation volumes come from the coarse mesh, and were up to 12% off for five interstitials, and probably about 20% for copper's vacancy, though one doubtful test gave 50%.", "host": {"name": "IrSi", "structure": "MnP type", "space_group": "Pnma (62)", "r²SCAN lattice constants, Å": [5.548, 3.262, 6.273], "r²SCAN bulk modulus, under a uniform stretch with no relaxation, GPa": 263, "supercell": "96 sites, about 12 Å or more from their images", "formation energy, eV per atom": {"r²SCAN": -0.74, "r²SCAN+rVV10": -0.74, "PBEsol": -0.74, "RPBE": -0.68}, "r²SCAN mean Bader charges, e": {"Ir": -1.24, "Si": 1.24}}, "forms": {"as an interstitial": {"solution energy, eV": {"from N₂ gas": {"static": {"r²SCAN": 1.76, "r²SCAN+rVV10": 1.67, "PBEsol": 1.65, "RPBE": 2.11}, "with zero-point energies": {"r²SCAN": 1.8, "r²SCAN+rVV10": 1.71, "PBEsol": 1.69, "RPBE": 2.16}}, "from NH₃, leaving H₂": {"static": {"r²SCAN": 2.75, "r²SCAN+rVV10": 2.67, "PBEsol": 2.88, "RPBE": 2.93}, "with zero-point energies": {"r²SCAN": 2.35, "r²SCAN+rVV10": 2.27, "PBEsol": 2.49, "RPBE": 2.54}}}, "agreement": "r²SCAN, r²SCAN+rVV10, PBEsol and RPBE put the static solution energy from N₂ gas from 1.65 to 2.11 eV, a spread of 26% of r²SCAN's value.", "log₁₀ of the solubility in this form": {"under N₂": {"100 °C": {"r²SCAN": -28.9, "r²SCAN+rVV10": -27.7, "PBEsol": -27.5, "RPBE": -33.7}, "400 °C": {"r²SCAN": -18.2, "r²SCAN+rVV10": -17.6, "PBEsol": -17.4, "RPBE": -20.9}, "800 °C": {"r²SCAN": -13.3, "r²SCAN+rVV10": -12.8, "PBEsol": -12.8, "RPBE": -14.9}}, "under NH₃ and H₂": {"100 °C": {"r²SCAN": -32.2, "r²SCAN+rVV10": -31.1, "PBEsol": -34.0, "RPBE": -34.8}, "400 °C": {"r²SCAN": -17.5, "r²SCAN+rVV10": -16.9, "PBEsol": -18.5, "RPBE": -19.0}, "800 °C": {"r²SCAN": -10.5, "r²SCAN+rVV10": -10.1, "PBEsol": -11.2, "RPBE": -11.4}}}, "r²SCAN's lowest form": {"form": "The guest lies 1.25 Å from the nearest site, which is one of Si.", "guest's nearest atoms' distances, Å": {"Si": [1.71], "Ir": [2.05, 2.05, 2.05]}, "guest's Bader charge, e": -1.36, "guest's Bader volume, Å³": 9.5, "quanta of the guest's vibrations, meV": [65, 80, 96], "relaxation volume, Å³": 8.6, "strain energy of the fixed cell, eV": 0.04, "atoms around the guest (x y z from it, Å)": "Si 1.71 0.00 -0.01; Ir -0.51 1.87 0.65; Ir -0.51 -1.87 0.65; Ir -0.57 0.00 -1.97; Si -1.56 0.00 2.08; Si -2.36 1.68 -1.06; Si -2.36 -1.68 -1.06; Ir 2.28 1.86 1.25; Ir 2.28 -1.86 1.25; Ir 2.23 0.00 -2.38; Si 0.49 1.69 2.92; Si 0.49 -1.69 2.92"}}, "at the Ir vacancy": {"lone vacancy's formation energy, eV": {"r²SCAN": 1.85, "r²SCAN+rVV10": 1.92, "PBEsol": 1.81, "RPBE": 1.68}, "solution energy, with the making of the vacancy, eV": {"from N₂ gas": {"static": {"r²SCAN": 1.92, "r²SCAN+rVV10": 1.83, "PBEsol": 1.68, "RPBE": 2.18}, "with zero-point energies": {"r²SCAN": 1.96, "r²SCAN+rVV10": 1.86, "PBEsol": 1.71, "RPBE": 2.22}}, "from NH₃, leaving H₂": {"static": {"r²SCAN": 2.92, "r²SCAN+rVV10": 2.82, "PBEsol": 2.91, "RPBE": 3.0}, "with zero-point energies": {"r²SCAN": 2.51, "r²SCAN+rVV10": 2.42, "PBEsol": 2.51, "RPBE": 2.61}}}, "binding energy, eV": {"static": {"r²SCAN": 1.69, "r²SCAN+rVV10": 1.76, "PBEsol": 1.78, "RPBE": 1.61}, "with zero-point energies": {"r²SCAN": 1.7, "r²SCAN+rVV10": 1.77, "PBEsol": 1.79, "RPBE": 1.62}}, "agreement": "r²SCAN, r²SCAN+rVV10, PBEsol and RPBE put the static binding energy from 1.61 to 1.78 eV, a spread of 10% of r²SCAN's value.", "log₁₀ of the vacancies per host atom that would trap half of the guests": {"100 °C": {"r²SCAN": -23.2, "r²SCAN+rVV10": -24.2, "PBEsol": -24.5, "RPBE": -22.2}, "400 °C": {"r²SCAN": -13.0, "r²SCAN+rVV10": -13.6, "PBEsol": -13.7, "RPBE": -12.5}, "800 °C": {"r²SCAN": -8.3, "r²SCAN+rVV10": -8.7, "PBEsol": -8.8, "RPBE": -8.0}}, "in r²SCAN": {"form": "The guest lies 1.23 Å from the nearest site, which is one of Ir. Site with no atom of its own within 0.7 Å: Ir (1.2 Å from the guest).", "guest's nearest atoms' distances, Å": {"Si": [1.77, 1.87, 1.87], "Ir": [2.19]}, "guest's Bader charge, e": -2.07, "guest's Bader volume, Å³": 12.5, "quanta of the guest's vibrations, meV": [71, 71, 80], "relaxation volume, Å³": -2.7, "strain energy of the fixed cell, eV": 0.0, "atoms around the guest (x y z from it, Å)": "Si 0.65 0.00 1.64; Si -1.21 1.41 0.16; Si -1.21 -1.41 0.16; Ir 2.09 0.00 -0.67; Si 1.34 1.72 -2.05; Si 1.34 -1.72 -2.05; Ir -3.10 0.00 -0.61; Ir -0.41 1.85 2.64; Ir -0.41 -1.85 2.64; Si -2.07 0.00 -2.80; Ir -0.40 -3.27 -1.16; Ir -0.40 3.27 -1.16"}}, "at the Si vacancy": {"lone vacancy's formation energy, eV": {"r²SCAN": 3.52, "r²SCAN+rVV10": 3.64, "PBEsol": 3.63, "RPBE": 3.22}, "solution energy, with the making of the vacancy, eV": {"from N₂ gas": {"static": {"r²SCAN": 4.26, "r²SCAN+rVV10": 4.2, "PBEsol": 4.14, "RPBE": 4.41}, "with zero-point energies": {"r²SCAN": 4.29, "r²SCAN+rVV10": 4.23, "PBEsol": 4.17, "RPBE": 4.44}}, "from NH₃, leaving H₂": {"static": {"r²SCAN": 5.26, "r²SCAN+rVV10": 5.2, "PBEsol": 5.37, "RPBE": 5.23}, "with zero-point energies": {"r²SCAN": 4.84, "r²SCAN+rVV10": 4.79, "PBEsol": 4.96, "RPBE": 4.83}}}, "binding energy, eV": {"static": {"r²SCAN": 1.01, "r²SCAN+rVV10": 1.11, "PBEsol": 1.14, "RPBE": 0.92}, "with zero-point energies": {"r²SCAN": 1.02, "r²SCAN+rVV10": 1.13, "PBEsol": 1.15, "RPBE": 0.94}}, "agreement": "r²SCAN, r²SCAN+rVV10, PBEsol and RPBE put the static binding energy from 0.92 to 1.14 eV, a spread of 22% of r²SCAN's value.", "log₁₀ of the vacancies per host atom that would trap half of the guests": {"100 °C": {"r²SCAN": -14.4, "r²SCAN+rVV10": -15.9, "PBEsol": -16.2, "RPBE": -13.3}, "400 °C": {"r²SCAN": -8.3, "r²SCAN+rVV10": -9.1, "PBEsol": -9.3, "RPBE": -7.7}, "800 °C": {"r²SCAN": -5.5, "r²SCAN+rVV10": -6.0, "PBEsol": -6.1, "RPBE": -5.1}}, "in r²SCAN": {"form": "The guest lies 1.02 Å from the nearest site, which is one of Si. Sites with no atom of their own within 0.7 Å: Si (1.0 Å from the guest), Ir (2.8 Å from the guest). An atom of Ir (2.0 Å from the guest) lies off the sites, or shares one.", "guest's nearest atoms' distances, Å": {"Ir": [1.99, 2.02, 2.03, 2.07]}, "guest's Bader charge, e": -0.83, "guest's Bader volume, Å³": 8.5, "quanta of the guest's vibrations, meV": [55, 72, 88], "relaxation volume, Å³": -1.4, "strain energy of the fixed cell, eV": 0.0, "atoms around the guest (x y z from it, Å)": "Ir -1.77 -0.78 0.48; Ir 0.75 -1.78 0.57; Ir 0.69 1.81 0.61; Ir 0.78 0.02 -1.91; Si 1.80 0.00 2.03; Ir -2.08 1.86 1.27; Ir -1.99 0.03 -2.46; Si -0.31 -1.68 2.77; Si 2.57 1.68 -1.10; Si 2.61 -1.68 -1.11; Si -1.09 -3.17 -0.25; Si -0.25 1.67 2.91; Si -0.99 3.28 -0.35"}}}, "run_times": ["a perfect crystal, relaxed in r²SCAN in VASP, 4 runs (1 to 8 atoms): 74 to 867 s each on 32 vCPUs (AMD EPYC, Intel Xeon).", "a perfect crystal, relaxed in PBEsol in VASP, 3 runs (1 to 8 atoms): 35 to 683 s each on 32 vCPUs (AMD EPYC).", "a perfect crystal, relaxed in RPBE in VASP, 3 runs (1 to 8 atoms): 33 to 605 s each on 32 vCPUs (AMD EPYC, Intel Xeon).", "a perfect crystal, relaxed in r²SCAN+rVV10 in VASP, 3 runs (1 to 8 atoms): 77 to 1,125 s each on 32 vCPUs (AMD EPYC).", "a reference gas, relaxed in r²SCAN in VASP, with its vibrations, 3 runs (2 to 4 atoms): 197 to 542 s each on 16 vCPUs (AMD EPYC).", "a reference gas, relaxed in PBEsol in VASP, with its vibrations, 3 runs (2 to 4 atoms): 131 to 211 s each on 16 vCPUs (AMD EPYC).", "a reference gas, relaxed in RPBE in VASP, with its vibrations, 3 runs (2 to 4 atoms): 90 to 210 s each on 16 vCPUs (AMD EPYC).", "a reference gas, relaxed in r²SCAN+rVV10 in VASP, with its vibrations, 3 runs (2 to 4 atoms): 550 to 1,448 s each on 16 vCPUs (AMD EPYC).", "single points in r²SCAN and r²SCAN+rVV10 in VASP, with Bader charges by critic2, and r²SCAN's levels on the fine mesh, 9 runs (95 to 97 atoms): 1,524 to 4,045 s each on 32 vCPUs (AMD EPYC, Intel Xeon).", "a PBEsol single point in VASP, on the coarse mesh, 9 runs (95 to 97 atoms): 361 to 690 s each on 16 vCPUs (AMD EPYC, Intel Xeon).", "a RPBE single point in VASP, on the coarse mesh, 9 runs (95 to 97 atoms): 350 to 680 s each on 16 vCPUs (AMD EPYC, Intel Xeon).", "a search for forms and paths with the learned potential PET-OMat-S 1.0, which only proposes structures (97 atoms): 899 s on 8 vCPUs (Intel Xeon).", "a search for forms and paths with the learned potential PET-MAD-S 1.6, which only proposes structures (97 atoms): 1,817 s on 8 vCPUs (Intel Xeon).", "the choice of the next runs, with any further paths from the learned potential PET-OMat-S 1.0, 4 runs: 1 to 2 s each on 4 vCPUs (AMD EPYC, Intel Xeon).", "a r²SCAN single point in VASP, to screen a proposed structure, 57 runs (95 to 97 atoms): 293 to 933 s each on 16 vCPUs (AMD EPYC, Intel Xeon).", "a r²SCAN relaxation in VASP, with the guest's force constants, 5 runs (96 to 97 atoms): 1,229 to 2,361 s each on 32 vCPUs (AMD EPYC, Intel Xeon).", "a r²SCAN search for a saddle in VASP, with the guest's force constants and a descent to its ends, 3 runs (97 atoms): 3,384 to 7,106 s each on 32 vCPUs (AMD EPYC, Intel Xeon).", "PBEsol single points in VASP, with and without spin, 4 runs (96 to 97 atoms): 1,258 to 2,255 s each on 16 vCPUs (AMD EPYC).", "a search for single sites' forms with the learned potential PET-MAD-S 1.6, which only proposes structures, 2 runs (95 atoms): 668 to 902 s each on 4 vCPUs (AMD EPYC).", "a search for single sites' forms with the learned potential PET-OMat-S 1.0, which only proposes structures, 2 runs (95 atoms): 677 to 725 s each on 4 vCPUs (AMD EPYC).", "a r²SCAN relaxation in VASP, 2 runs (95 atoms): 833 to 887 s each on 32 vCPUs (AMD EPYC, Intel Xeon).", "a search for the guest's forms at a vacancy with the learned potential PET-OMat-S 1.0, which only proposes structures, 4 runs (96 atoms): 150 to 407 s each on 8 vCPUs (AMD EPYC, Intel Xeon).", "a search for the guest's forms at a vacancy with the learned potential PET-MAD-S 1.6, which only proposes structures, 2 runs (96 atoms): 195 to 209 s each on 8 vCPUs (Intel Xeon)."]}